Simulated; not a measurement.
{"what": "One Ar atom of 35 eV hits bare Si(100), with buckled dimers (p(2×2)), along the normal, as an ion from a plasma would", "aimed_at": "point 1 of an evenly scattered sequence", "series": "Other records change one of the energy, the projectile, the angle, the aim and the surface.", "method": "Born–Oppenheimer dynamics on r²SCAN forces from plane-wave PAW DFT in VASP, at a cutoff of 400 eV, with the PAW files Si_GW, H_GW and Ar_GW, the Γ point, Gaussian smearing of 0.08 eV and no dipole correction. Our script moved the atoms by velocity Verlet, with a varying time step. The slab was relaxed in r²SCAN, to forces of 0.04 eV/Å, and starts at rest, with no thermal or zero-point motion. The Ar arrives as a neutral atom with 35 eV far from the surface, and stands for an ion that has been neutralised on its way in. The atoms at the slab's back are on weak springs, with friction and a mass of at least 16 daltons, so that they take up the shock as a deep solid would. Atoms over 6.1 Å to the side of the first contact have a weaker friction, which takes up what would have spread sideways, unless the projectile has touched them or they're off their sites. Spin-polarised states are tried as atoms come loose. They're also tried every 70 steps while a bond is broken. If a trial's state is lower, and the atom or group that gains the moment is loose, that gets the difference back as motion, having been pulled back by too high a state. Otherwise the difference is lost. Whatever comes clear of the slab is taken out of the cell, and its energy is corrected for the rest of its way by calculating it and the slab apart. The run ends 60 fs after the last atom had 1 eV or was on its way out, or at a limit of time or steps. It goes on for up to 510 fs after the hardest collision while a halogen, or a projectile heavier than He, is driven in and most of the energy is potential, since it may then rebound. If a bond has changed, an atom other than H is over 2 Å from its place, or the slab has gained or lost an atom, it's then relaxed with its back held, which is a sudden quench.", "surface": "The slab was cut from the bulk crystal, with 7 atomic layers and an H-capped back. The lowest 2 layers and their H are held. The p(2×2) buckling stands in for the real face's closely related c(4×2). For this impact it was repeated sideways, to 2 times the area and thickened by 2.7 Å of its crystal. The cell is Si₁₄₄H₃₂, over 236 Å², and 11.9 Å thick. Here only 64 atoms count as its back, and the rest are free.", "known_errors": "This is one trajectory, and no yield or mean. The first collision changes smoothly with the aim and the energy, but what leaves and what damage stays can change wholly with a shift of a few tenths of an Å, as a real surface's vibrations would bring. The surface is undamaged, where one under a plasma is soon disordered. The electrons stay in their ground state, so an ion's neutralisation energy and any heating of the electrons are left out. Along the part of its path that lies no more than 1 Å outside the slab, Lindhard and Scharff's formula puts the projectile's loss to them at 1.7 eV (5% of its energy), which is only a rough guide for so slow an atom. The usual cells' sizes and frictions were tested with the learned potential NEP89 and a ZBL repulsion, on 780 impacts of Ar at 25 to 75 eV on 13 surfaces, against cells of about 800 to 1,500 atoms, which for the amorphous ones were wider but no deeper. The projectile's fate was the same in 97%, and the energy that it kept differed by a mean 0.4% of the impact's. Where either cell lost an atom off its top, both lost as many in about 70%. The counts of broken bonds differed by 28% of their mean. This sort of impact hasn't been checked against measurements.", "depths": "Depths count down from the host's top, which is the highest atom of its own elements in the slab at rest, outside any loose molecule, and are negative above that. Bonds are judged by distance.", "first_atoms_near_the_line_of_flight_in_r²SCAN": [{"atom": "Si", "depth_Å": 0.0, "off_the_line_by_Å": 1.79, "bonded_to": "3 Si", "its_shortest_bond_Å": 2.32}, {"atom": "Si", "depth_Å": 1.43, "off_the_line_by_Å": 0.84, "bonded_to": "4 Si", "its_shortest_bond_Å": 2.33}, {"atom": "Si", "depth_Å": 2.67, "off_the_line_by_Å": 1.49, "bonded_to": "4 Si", "its_shortest_bond_Å": 2.38}, {"atom": "Si", "depth_Å": 4.08, "off_the_line_by_Å": 1.92, "bonded_to": "4 Si", "its_shortest_bond_Å": 2.37}], "outcome_in_r²SCAN": "The Ar is reflected, and keeps 1.72 eV (4.9% of its energy). Nothing else leaves within 517 fs. Once relaxed, atoms of the slab that have moved by over 1 Å: 5 Si (the deepest began 3.0 Å beneath the host's top), of which 1 took a like atom's place. The furthest move is 4.53 Å. Bonds between its remaining atoms that are broken: 7 Si–Si. New ones: 12 Si–Si (2.29 to 2.76 Å).", "the_trajectory_in_r²SCAN": {"fs": 517, "steps": 203, "the_projectile's_greatest_depth_Å": 1.65, "its_closest_approaches_Å": {"Si": 1.62}, "falls_to_a_lower_electronic_state": ["0.04 eV at 121 fs"], "what_came_clear": [{"what": "Ar", "through": "the top", "clear_after_fs": 388, "kinetic_energy_far_away_eV": 1.72, "degrees_from_the_normal": 37, "turned_by_degrees": 143, "cost_of_the_rest_of_its_way_when_taken_out_eV": 0.03}], "greatest_kinetic_energy_of_one_of_the_slab's_atoms_eV": {"Si": {"in_the_trajectory": 7.02, "from_a_head-on_collision_of_two_free_atoms": 33.94}}, "where_the_energy_is_at_the_end_eV": {"the_motion_of_all_that_left": 1.72, "the_motion_of_all_that_stayed": 7.76, "potential_energy": 13.47, "taken_up_by_friction": 12.17, "lost_in_changes_of_electronic_state": 0.04, "lost_by_the_total's_error": -0.15}, "some_steps": {"columns": ["fs", "the projectile's depth, Å", "its kinetic energy, eV", "its nearest atom, Å", "the slab's kinetic energy, eV", "the potential energy, eV"], "rows": [[1.0, -3.32, 34.99, "Si 3.77", 0.0, 0.01], [6.0, -2.67, 34.89, "Si 3.21", 0.0, 0.12], [11.0, -2.02, 34.43, "Si 2.70", 0.01, 0.6], [16.1, -1.37, 33.04, "Si 2.29", 0.06, 1.95], [21.3, -0.73, 29.99, "Si 2.04", 0.36, 4.73], [26.9, -0.09, 25.05, "Si 1.82", 1.44, 8.6], [31.9, 0.41, 18.88, "Si 1.62", 4.55, 11.69], [33.2, 0.52, 17.51, "Si 1.64", 5.95, 11.65], [81.6, 1.59, 1.64, "Si 2.42", 15.19, 18.26], [210.7, 1.18, 1.42, "Si 3.03", 9.24, 21.27], [303.7, -0.55, 1.73, "Si 3.58", 8.07, 18.96], [387.7, -2.5, 1.75, "Si 4.18", 6.73, 17.96], [429.7, null, null, null, 8.2, 15.44], [513.7, null, null, null, 7.72, 13.59]]}}, "the_hardest_collision": {"about": "The step with the greatest force on the projectile, before anything had left. Its potential energy counts from the slab at rest and the projectile far away, and is a single point in each method on r²SCAN's structures. ", "fs": 31.9, "depth_Å": 0.41, "nearest_atom": "Si", "distance_Å": 1.62, "r²SCAN_force_eV_per_Å": 26.7, "the_projectile's_kinetic_energy_eV": 18.88, "potential_energy_eV": {"r²SCAN": 11.69, "r²SCAN+rVV10": 11.53, "PBEsol": 10.89, "RPBE": 12.15}, "the_methods'_spread": "1.26 eV, which is 4% of the impact's energy"}, "afterwards": {"about": "The slab was relaxed in r²SCAN to forces of 0.05 eV/Å, which can leave a few tenths of an eV of strain. The lasting energy is that of this slab, and of each atom or group that was taken out, relaxed and at rest, over the untouched slab's and the free projectile's. The other methods' are single points on r²SCAN's structures. One k-point couples the damage to its periodic images, so each method's value includes +1.06 eV, by which a shifted 2×2 mesh changes r²SCAN's on the same structures.", "lasting_energy_eV (negative is downhill)": {"r²SCAN": 6.88, "r²SCAN+rVV10": 6.74, "PBEsol": 5.24, "RPBE": 6.1}, "methods_on_its_sign": "they agree", "starting_places_with_no_like_atom_within_1_Å": "4 Si", "the_furthest_moves_of_over_1_Å": ["Si from -1.32 2.18 -2.98 to -4.07 4.86 -5.38", "Si from -3.34 1.48 -0.71 to -4.84 2.76 0.04", "Si from -0.12 0.83 -1.43 to -0.61 1.49 -3.02", "Si from -1.78 -0.08 0.00 to -1.51 1.31 -0.88", "Si from 3.65 -5.51 0.00 to 4.59 -6.52 -0.75"]}, "starting_structure": {"about": "36 atoms at and beneath the first contact, relaxed in r²SCAN. All places are in Cartesian Å, with x and y from the aim, and z from the host's top. The line of flight crosses x = y = 0 at z = 1.99.", "cell": [[10.872, 10.872, 0.0], [-10.872, 10.872, 0.0], [0.0, 0.0, 25.9]], "r²SCAN_gap_on_these_k-points_eV": 0.43, "atoms": ["Si -1.78 -0.08 0.00", "Si 3.65 5.36 0.00", "Si -0.88 4.45 -0.01", "Si 4.55 -0.98 -0.01", "Si -6.32 -0.98 -0.01", "Si -0.88 -6.42 -0.01", "Si -4.76 -2.54 -0.70", "Si 0.69 2.89 -0.71", "Si 2.09 -3.95 -0.71", "Si -3.34 1.48 -0.71", "Si -0.12 0.83 -1.43", "Si -2.70 -1.73 -1.43", "Si 2.74 3.70 -1.44", "Si 2.91 -1.90 -1.45", "Si -2.53 3.54 -1.45", "Si 0.04 -4.76 -1.45", "Si -5.40 0.67 -1.45", "Si 5.47 0.67 -1.45", "Si 0.04 6.11 -1.45", "Si -1.33 -3.25 -2.67", "Si 1.39 -0.53 -2.67", "Si 4.11 2.19 -2.68", "Si -1.32 2.18 -2.98", "Si -4.04 -0.53 -2.98", "Si 1.39 4.90 -2.98", "Si 4.11 -3.25 -2.98", "Si 0.05 -1.92 -4.08", "Si 2.73 0.85 -4.08", "Si -2.71 -4.59 -4.08", "Si -2.66 0.81 -4.31", "Si 0.01 3.57 -4.31", "Si -1.27 -0.59 -5.55", "Si 1.41 2.17 -5.55", "Si 1.37 -3.23 -5.55", "Si 4.05 -0.48 -5.55", "Si 0.05 0.81 -6.90"]}, "run_times": ["r²SCAN relaxation in VASP (176 atoms): 1,310 s on 32 vCPUs (Intel Xeon).", "single points of a free atom or molecule in VASP, in several spin states (r²SCAN) (1 atoms): 32 s on 16 vCPUs (AMD EPYC).", "a leg of a r²SCAN trajectory in VASP, 4 runs (177 atoms): 6,846 to 7,628 s each on 32 vCPUs (AMD EPYC, Intel Xeon).", "single points in VASP (r²SCAN, r²SCAN+rVV10, PBEsol, RPBE), 3 runs (176 to 177 atoms): 286 to 434 s each on 32 vCPUs (AMD EPYC).", "single points of a free atom or molecule in VASP, in several spin states (r²SCAN, r²SCAN+rVV10, PBEsol, RPBE) (1 atoms): 54 s on 16 vCPUs (AMD EPYC).", "r²SCAN relaxation in VASP, after an impact (176 atoms): 3,977 s on 32 vCPUs (AMD EPYC).", "single point in VASP (r²SCAN), 2 runs (176 atoms): 540 to 1,201 s each on 32 vCPUs (AMD EPYC, Intel Xeon).", "r²SCAN single point in VASP, with Bader's charges by critic2 (176 atoms): 283 s on 32 vCPUs (AMD EPYC)."]}